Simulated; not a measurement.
{"formula": "La3MnAl3Sn2", "space_group": "P-62m", "property": "orbital make-up of the electronic states", "method": {"name": "r²SCAN, with Löwdin's projections of the states", "program": "our DFT code", "known_error": "In our tests on 61 crystals, our DFT code and VASP agreed within 0.05 eV on a centre and 1 point on a share nine times in ten, but another choice of orbitals often changes a share by 10 to 60% of itself, and typically moves a centre by 0.1 eV, or by 0.3 for an early metal's d and 0.7 for a metal's p."}, "notes": ["Our DFT code projects the states on free atoms' orbitals, made orthogonal by Löwdin's method, and our own script averages over energy, so counts and shares are approximate.", "A shell's centre is the mean energy of the middle 80% of its filled states, over all its element's atoms, and its marks are the means around their 10% and 90% points. Its count includes its share of the bonds, so a formally empty shell has one too.", "Energies are from the Fermi level, and states are counted down to −12 eV, or −17 for La 5d, Al 3p, Sn 5s and Sn 5p. A shell may have gaps between its marks, so its centre is a mean and needn't be a level. Weight in a distant band can pull a mark far out, and the centre too.", "Densities of states are of both spins, and are converged to about 5%, except beside narrow peaks and in dips. Those at the Fermi level are averaged over about 0.1 eV, so beside a steep edge they take in its tail.", "The rest of the states lies in shells that aren't named, such as most elements' outer s, or in no orbital, as between the atoms. Most metals' empty p shells aren't projected on, so their neighbours' counts and shares take in part of that weight.", "The d shell of La is wide enough to take in part of the neighbours' states, so its weight in the filled states and at the Fermi level can be too high.", "The f shell of La is empty in the free atom, so its count is mixed in from other states, and its weight in the filled states and at the Fermi level depends much on the projection.", "These states are calculated without spin–orbit coupling, which would split Sn 5p.", "The remaining notes are on the crystal's structure and ground state.", "r²SCAN can give a metal moments that are too large, or that the real one lacks, and can choose the wrong order."], "values": {"filled_shells": {"La 5d": {"electrons_per_atom": 2.3, "centre_eV": -2.09, "lower_mark_eV": -6.1, "upper_mark_eV": -0.4}, "La 4f": {"electrons_per_atom": 0.2, "centre_eV": -1.49, "lower_mark_eV": -4.2, "upper_mark_eV": -0.3}, "Mn 3d": {"electrons_per_atom": 5.5, "centre_eV": -3.12, "lower_mark_eV": -4.0, "upper_mark_eV": -1.1}, "Al 3p": {"electrons_per_atom": 2.1, "centre_eV": -2.64, "lower_mark_eV": -6.6, "upper_mark_eV": -0.8}, "Sn 5s": {"electrons_per_atom": 1.3, "centre_eV": -7.39, "lower_mark_eV": -8.3, "upper_mark_eV": -4.3}, "Sn 5p": {"electrons_per_atom": 2.8, "centre_eV": -2.1, "lower_mark_eV": -4.6, "upper_mark_eV": -0.8}}, "states_at_the_fermi_level_per_eV_per_atom": 0.46, "mean_states_per_eV_per_atom_in_ranges_from_the_fermi_level": {"−1.5 to 0 eV": 0.64, "−0.3 to 0 eV": 0.41, "0 to 0.3 eV": 0.36, "0 to 1.5 eV": 0.66}, "shares_at_the_fermi_level_percent": {"La 5d": 46, "Mn 3d": 17, "Al 3p": 12, "Sn 5p": 10, "La 4f": 5, "Sn 5s": 1, "the rest": 9}, "states_at_the_fermi_level_per_eV_per_atom_of_its_element": {"La 5d": 0.64, "La 4f": 0.066, "Mn 3d": 0.7, "Al 3p": 0.17, "Sn 5s": 0.014, "Sn 5p": 0.21}}, "structure": {"cell": {"a": 7.556, "c": 4.569}, "sites": [["La", "3f", 0.3968, 0, 0], ["Mn", "1a", 0, 0, 0], ["Al", "3g", 0.7805, 0, 0.5], ["Sn", "2d", "1/3", "2/3", 0.5]], "relaxed_in": "r²SCAN", "starting_structure": "a guess, made by putting other elements into a known structure and scaling its cell"}, "ground_state": {"method": "r²SCAN", "program": "our DFT code", "energy_above_hull_meV_per_atom": 61, "magnetic_order": "antiferromagnetic"}, "notes_on_the_results": {"notes": ["Within 1.5 eV of the Fermi level the density of states, per eV and atom and averaged over about 0.1 eV, is highest (1.22) at +0.90 eV. Within 1.5 eV of the Fermi level it is lowest (0.13) at +0.35 eV."]}, "run_times": {"this_property": ["Our DFT code, r²SCAN single point with density of states (18 atoms, 144 k-points, 800-point k-mesh for the density of states, spin-polarised): 2.2 min on 16 vCPUs (Intel Xeon)."]}}